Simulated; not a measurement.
{"series": "Ordered monolayers: R = benzyl; bare Cu(100); 4.51 molecules per nm²", "what_changes": "the head", "about": "These values are gathered from the members' own records, and the series may have further members that aren't given here. A pair of members is compared in the methods that have both. The methods disagree on it if two put it in opposite orders, each by more than any stated margin, and it's otherwise too close to tell if one is within that margin. Signs are counted likewise. A percentage is null where the mean size is within the margin. Agreement between methods doesn't show that they're right.", "quantities": [{"quantity": "the energy of the equation, per molecule, in eV", "methods_and_checks": ["Plane-wave PAW DFT in VASP 6.6.1, at 0 K with no vibrations. rev-vdW-DF2 relaxed the structures, and r²SCAN+rVV10, optB88-vdW and BEEF-vdW are single points on those. These calculations missed our marks against measured monolayers, as their changes of work function are off by 69 to 87%, mostly too negative, and their energies are unchecked. A second, harder search of 55 random layers found a packing over 0.1 eV lower for 3 of them, by up to 0.3 eV (16%). It moved their changes of work function, which depend strongly on the packing, by about 0.14 eV (12%) on average, and by up to 1.6 eV."], "members": [{"member": "R–COOH → RCOO* + ½ H₂", "rev-vdW-DF2": -1.32, "r²SCAN+rVV10": -1.64, "optB88-vdW": -1.61, "BEEF-vdW": -0.88}, {"member": "R–SH → RS* + ½ H₂", "rev-vdW-DF2": -1.8, "r²SCAN+rVV10": -2.11, "optB88-vdW": -1.93, "BEEF-vdW": -1.23}], "agreement": {"margin": 0.1, "all methods": {"on_each_member's_sign": {"agree": 2, "disagree": 0}, "on_each_pair's_order": {"agree": 1, "disagree": 0}}, "r²SCAN+rVV10 against rev-vdW-DF2": {"on_each_member's_sign": {"agree": 2, "disagree": 0}, "on_each_pair's_order": {"agree": 1, "disagree": 0}, "mean_difference": -0.315, "mean_absolute_difference_as_percent_of_the_mean_size": 20.2, "mean_absolute_difference_in_changes_between_members_as_percent_of_their_mean_size": 2.1}, "optB88-vdW against rev-vdW-DF2": {"on_each_member's_sign": {"agree": 2, "disagree": 0}, "on_each_pair's_order": {"agree": 1, "disagree": 0}, "mean_difference": -0.21, "mean_absolute_difference_as_percent_of_the_mean_size": 13.5, "mean_absolute_difference_in_changes_between_members_as_percent_of_their_mean_size": 33.3}, "BEEF-vdW against rev-vdW-DF2": {"on_each_member's_sign": {"agree": 2, "disagree": 0}, "on_each_pair's_order": {"agree": 1, "disagree": 0}, "mean_difference": 0.505, "mean_absolute_difference_as_percent_of_the_mean_size": 32.4, "mean_absolute_difference_in_changes_between_members_as_percent_of_their_mean_size": 27.1}}}, {"quantity": "the change of work function, in eV", "methods_and_checks": ["Plane-wave PAW DFT in VASP 6.6.1, at 0 K with no vibrations. rev-vdW-DF2 relaxed the structures, and r²SCAN+rVV10, optB88-vdW and BEEF-vdW are single points on those. These calculations missed our marks against measured monolayers, as their changes of work function are off by 69 to 87%, mostly too negative, and their energies are unchecked. A second, harder search of 55 random layers found a packing over 0.1 eV lower for 3 of them, by up to 0.3 eV (16%). It moved their changes of work function, which depend strongly on the packing, by about 0.14 eV (12%) on average, and by up to 1.6 eV."], "members": [{"member": "R–COOH → RCOO* + ½ H₂", "rev-vdW-DF2": -0.65, "r²SCAN+rVV10": -0.68, "optB88-vdW": -0.61, "BEEF-vdW": -0.47}, {"member": "R–SH → RS* + ½ H₂", "rev-vdW-DF2": -1.36, "r²SCAN+rVV10": -1.39, "optB88-vdW": -1.33, "BEEF-vdW": -1.19}], "agreement": {"margin": 0.3, "all methods": {"on_each_member's_sign": {"agree": 2, "disagree": 0}, "on_each_pair's_order": {"agree": 1, "disagree": 0}}, "r²SCAN+rVV10 against rev-vdW-DF2": {"on_each_member's_sign": {"agree": 2, "disagree": 0}, "on_each_pair's_order": {"agree": 1, "disagree": 0}, "mean_difference": -0.03, "mean_absolute_difference_as_percent_of_the_mean_size": 3.0, "mean_absolute_difference_in_changes_between_members_as_percent_of_their_mean_size": 0.0}, "optB88-vdW against rev-vdW-DF2": {"on_each_member's_sign": {"agree": 2, "disagree": 0}, "on_each_pair's_order": {"agree": 1, "disagree": 0}, "mean_difference": 0.035, "mean_absolute_difference_as_percent_of_the_mean_size": 3.5, "mean_absolute_difference_in_changes_between_members_as_percent_of_their_mean_size": 1.4}, "BEEF-vdW against rev-vdW-DF2": {"on_each_member's_sign": {"agree": 2, "disagree": 0}, "on_each_pair's_order": {"agree": 1, "disagree": 0}, "mean_difference": 0.175, "mean_absolute_difference_as_percent_of_the_mean_size": 17.4, "mean_absolute_difference_in_changes_between_members_as_percent_of_their_mean_size": 1.4}}}]}